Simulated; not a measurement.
{"formula": "Cs2TiSeS2", "space_group": "Cmcm", "property": "Bader charges", "method": {"name": "r²SCAN+rVV10, with Bader's analysis of the density", "program": "our DFT code", "known_error": "In our tests on over 100 crystals, our DFT code's and VASP's mean charges of an element differed by 0.01 e in the median, and by about 0.3 e at most, in perchlorates, where our DFT code's match a calculation with all the electrons."}, "notes": ["A Bader charge is not an oxidation state: in a salt it's usually smaller, and in an alloy it also counts how the atoms share the space.", "Our own script averages the atoms' charges, and gives any maximum of the density on a bond between two like atoms of a non-metal or metalloid to those atoms.", "The remaining notes are on the crystal's structure and ground state.", "The gap in r²SCAN+rVV10 is typically 20 to 30% too narrow, by our tests."], "values": {"mean_charges_e": {"Cs": 0.8, "Ti": 1.8, "Se": -1.12, "S": -1.14}, "mean_basin_volumes_Å3": {"Cs": 37.3, "Ti": 9.8, "Se": 43.9, "S": 30.3}}, "structure": {"cell": {"a": 12.426, "b": 9.303, "c": 6.543}, "sites": [["Cs", "8g", 0.1586, 0.1685, 0.25], ["Ti", "4c", 0, 0.5739, 0.25], ["Se", "4c", 0, 0.8284, 0.25], ["S", "8e", 0.3708, 0, 0]], "relaxed_in": "r²SCAN+rVV10", "starting_structure": "a guess, made by putting other elements into another crystal's structure, and relaxing or resizing it with learned potentials"}, "ground_state": {"method": "r²SCAN+rVV10", "program": "our DFT code", "energy_above_hull_meV_per_atom": 0, "magnetic_order": "none"}, "run_times": {"this_property": ["Our DFT code, r²SCAN+rVV10 single point with Bader charges (12 atoms, 96 k-points): 41 s on 4 vCPUs (Intel Xeon)."]}}